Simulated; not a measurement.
{"formula": "Cs3LuSb2O6", "space_group": "P-3m1", "property": "effective masses", "method": {"name": "r²SCAN without spin–orbit coupling or phonons, as the bare bands' conductivity masses, averaged over each edge's carriers at 300 K", "program": "The DFT code and BoltzTraP2 26.3.1", "known_error": "In our tests against HSE06 with spin–orbit coupling, r²SCAN's mean masses were 8% off for the electrons of 12 semiconductors and 13% off for the holes of nine, which were mostly too light."}, "notes": ["A carrier's mass is the harmonic mean over directions.", "The distance to the next band is the least at one k-point, among the states within 0.1 eV of the edge.", "Spin–orbit coupling on its heavy atoms can change the masses markedly.", "r²SCAN puts lutetium's filled 4f level too high, so it may form the valence top here or mix into it, where a real crystal's doesn't.", "The remaining notes are on the crystal's structure and ground state.", "The gap in r²SCAN is typically 20 to 30% too narrow, by our tests."], "values": {"electron_mass_mₑ": 1.4, "electron_masses_by_direction_mₑ": {"in the ab plane": 1.2, "along c": 2.0}, "electron_density_of_states_mass_mₑ": 2.3, "effective_density_of_conduction_states_at_300_K_per_cm3": 9e+19, "conduction_bottom_at": "A", "distance_to_the_next_conduction_band_eV": 0.0, "hole_mass_mₑ": 1.2, "hole_masses_by_direction_mₑ": {"in the ab plane": 1.0, "along c": 1.5}, "hole_density_of_states_mass_mₑ": 1.1, "effective_density_of_valence_states_at_300_K_per_cm3": 2.9e+19, "valence_top_at": "Γ", "distance_to_the_next_valence_band_eV": 0.82}, "structure": {"cell": {"a": 6.206, "c": 7.861}, "sites": [["Cs", "1a", 0, 0, 0], ["Cs", "2d", "1/3", "2/3", 0.3211], ["Lu", "1b", 0, 0, 0.5], ["Sb", "2d", "1/3", "2/3", 0.7747], ["O", "6i", 0.172, 0.828, 0.663]], "relaxed_in": "r²SCAN", "starting_structure": "a guess, made by putting other elements into another crystal's structure, and relaxing or resizing it with learned potentials"}, "ground_state": {"method": "r²SCAN", "program": "dft", "energy_above_hull_meV_per_atom": 0, "magnetic_order": "none"}, "notes_on_the_results": {"notes": ["Two bands meet at the conduction bottom, to within 5 meV."]}, "run_times": {"this_property": ["r²SCAN single point with band energies (12 atoms, 36 k-points, bands at 38 k-points): 7 s on 4 vCPUs (AMD EPYC).", "r²SCAN single point with band energies, 4 runs (12 atoms, 36 k-points): from 15 s (bands at 212 k-points) to 39 s (bands at 320 k-points) on 16 vCPUs, summing to 1.9 min.", "BoltzTraP2, band interpolation and Boltzmann transport (12 atoms, 3 bands, 450 irreducible k-points): 4 s on 4 vCPUs (AMD EPYC).", "Together these used 31 vCPU-minutes."]}}